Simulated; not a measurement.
{"property": "nucleation of a metal on a surface: a small cluster, flat against heaped", "metal": "Cu", "atoms": 4, "substrate": "bare WC(0001), ending in W", "series": ["Cu clusters on bare WC(0001), ending in W, by the number of atoms", "Clusters of 4 atoms on bare WC(0001), ending in W, by the metal", "Clusters of 4 Cu atoms, by the substrate"], "slab": "The slab was cut from the bulk crystal, with 7 atomic layers, and W outermost on both sides. The lowest 3 are held at the bulk's places. Its cell has 84 atoms.", "method": "Plane-wave PAW DFT, with a dipole correction, a 3×3 k-mesh and 0.15 eV of Gaussian smearing, from which the energies are extrapolated to none. r²SCAN+rVV10 (cutoff 450 eV) chose the structures. RPBE (420 eV) and PBEsol (420 eV) relaxed those again wherever they give a value, with no wider search. All are on r²SCAN+rVV10's lattice. In the DFT code each final energy had a search for lower electronic states with collinear spins, which doesn't try every magnetic order. There is no spin–orbit, zero-point or thermal term, and no vibrations were calculated. The free atom is in each method's lowest state, which needn't be the real atom's.", "search": "The learned potentials PET-MAD-S v1.6.0 and PET-OMat-S v1.0.0 (with D3) and a third one relaxed 450 random, grown and altered starts, and any that split or came within 4.3 Å of its periodic image was dropped. r²SCAN+rVV10 at 450 eV on a 2×2 k-mesh shifted off Γ began to relax 18 of their low structures, and went on with 3, of which 3 had the full settings. A potential also chose some of the relaxations' steps, but every structure here ends on DFT's own forces (at most 0.06 eV/Å, or 0.08 in the other relaxed methods).", "definitions": "A cluster is heaped if an atom sits on top of others, or stands over 1.2 Å above one and clearly further from the slab, so an upright one counts. Any other is called flat, and can be tilted, puckered or even three-dimensional. Either may be a saddle. One under which a bond of the slab has parted counts apart, as reacted. Reactions, alloying and defects weren't searched for. But for their difference, the energies are of the lower of flat and heaped, and a positive binding is a gain.", "known_errors": "This method missed our own marks against measurements. In r²SCAN+rVV10, dimers' binding on metals had a median error of 47% (0.09 eV; always guessing the measured median gives 34%), too strong in 6 of 14, with the right sign in 10 of 11 changes over 0.1 eV. Lone atoms' binding, nearly all on metals, had a median error of 26% (0.53 eV; always guessing the measured median gives 15%), too strong in 21 of 26, with the right sign in 48 of 62 changes over 0.1 eV. Whether the flat cluster of six is the lower gave the observed wetting in 50 of 59 pairs, and wrongly said 'wets' in 9 and 'does not wet' in 0, while guessing that metals alone are wetted gets 50. No nitride, silica or passivated face was among these. A search of twice the effort from another seed, on 25 random pairs of this sort, ended over 0.1 eV lower for 8 of 129 structures and as much higher for 1 (by at most 1.2 eV, or 11% of that one's binding against free atoms). It found 6 forms that the first hadn't, and missed 3. With a denser mesh (and a metal one layer thicker) or a wider sheet, the binding per atom of 12 clusters of four against free atoms moved by at most 0.09 eV (2%). Heaped less flat moved by at most 0.11 eV (10% of its mean size), but for one case whose new search missed the lowest heap, by 2.0 eV.", "energies_eV": {"heaped less flat, for the whole cluster (positive if flat is lower)": {"r²SCAN+rVV10": 1.02, "RPBE": 0.69, "PBEsol": 1.02}, "binding per atom, against lone adatoms": {"r²SCAN+rVV10": 0.17, "RPBE": 0.14, "PBEsol": 0.22}, "binding of the last atom, against a lone adatom": {"r²SCAN+rVV10": 0.28, "RPBE": 0.21, "PBEsol": 0.34}, "energy per atom over the bulk metal": {"r²SCAN+rVV10": 0.15, "RPBE": 0.0, "PBEsol": 0.11}, "binding per atom, against free atoms": {"r²SCAN+rVV10": 3.99, "RPBE": 3.04, "PBEsol": 3.97}, "binding against two clusters, of 2 and 2 atoms": {"r²SCAN+rVV10": 0.64, "RPBE": 0.53, "PBEsol": 0.69}}, "agreement_on_the_sign": {"heaped less flat, for the whole cluster (positive if flat is lower)": "all 3 methods agree", "binding per atom, against lone adatoms": "all 3 methods agree"}, "structures_in_r²SCAN+rVV10": {"surface_cell_ang": [[10.07, 0.0], [-5.04, 8.72]], "flat": {"shape": "planar", "raised_atoms": 0, "distances_between_neighbours_ang": [2.45, 2.55, 2.55, 2.61, 2.61], "each_atom's_nearest_in_the_slab_ang": ["W 2.47, W 2.65, W 2.78", "W 2.54, W 2.54, W 2.70", "W 2.47, W 2.65, W 2.77", "W 2.43, W 2.75, W 2.75"], "heights_over_the_clean_slab's_highest_atom_but_H_ang": [2.02, 1.94, 2.02, 2.04], "largest_move_of_a_slab_atom_but_H_ang": 0.08, "bader_charge_e": -0.95, "atoms'_Hirshfeld_moments_muB": [0.0, 0.0, 0.0, 0.0], "moment_of_the_cell_muB": 0.0, "work_function_eV": 4.21, "binding_within_the_cluster_lifted_off_and_frozen_eV": 6.16, "binding_of_that_frozen_cluster_to_the_slab_eV": 9.8, "distance_to_its_periodic_image_ang": 5.5, "atoms_from_its_middle_ang": ["Cu -1.07 -0.60 0.01", "Cu 1.14 -1.98 -0.06", "Cu 1.05 0.63 0.01", "Cu -1.13 1.95 0.04"], "nearest_slab_atoms_ang": ["W -0.44 0.76 -1.96", "W -0.48 -2.22 -2.00", "W 2.16 -0.70 -2.00", "W 2.10 -3.63 -1.98", "W -2.96 2.20 -2.00", "W -0.43 3.67 -2.00", "W 2.12 2.21 -2.00", "W -2.98 -0.73 -2.00", "C 1.26 -2.17 -3.34", "C -1.28 -0.73 -3.36", "C 1.27 0.74 -3.36"]}, "heaped": {"shape": "three-dimensional", "raised_atoms": 1, "distances_between_neighbours_ang": [2.38, 2.38, 2.38, 2.61, 2.62, 2.62], "each_atom's_nearest_in_the_slab_ang": ["W 3.82", "W 2.50, W 2.68, W 2.69", "W 2.50, W 2.68, W 2.69", "W 2.50, W 2.68, W 2.69"], "heights_over_the_clean_slab's_highest_atom_but_H_ang": [3.84, 2.01, 2.01, 2.01], "largest_move_of_a_slab_atom_but_H_ang": 0.03, "bader_charge_e": -0.72, "atoms'_Hirshfeld_moments_muB": [0.0, 0.0, 0.0, 0.0], "moment_of_the_cell_muB": 0.0, "work_function_eV": 3.93, "binding_within_the_cluster_lifted_off_and_frozen_eV": 5.83, "binding_of_that_frozen_cluster_to_the_slab_eV": 9.11, "distance_to_its_periodic_image_ang": 7.9, "atoms_from_its_middle_ang": ["Cu 0.00 0.00 1.37", "Cu -0.75 1.31 -0.46", "Cu 1.51 0.00 -0.46", "Cu -0.76 -1.31 -0.46"], "nearest_slab_atoms_ang": ["W 0.00 0.00 -2.44", "W 2.54 1.48 -2.45", "W 0.01 2.94 -2.45", "W -2.55 -1.46 -2.45", "W 0.01 -2.94 -2.45", "W -2.55 1.46 -2.45", "W 2.54 -1.48 -2.45", "C -0.85 -1.47 -3.81", "C -0.85 1.46 -3.81", "C 1.69 0.00 -3.81"]}}, "lone_adatom": {"binding_against_the_free_atom_eV": {"r²SCAN+rVV10": 3.82, "RPBE": 2.91, "PBEsol": 3.75}, "in_r²SCAN+rVV10": {"each_atom's_nearest_in_the_slab_ang": ["W 2.55, W 2.55, W 2.56"], "heights_over_the_clean_slab's_highest_atom_but_H_ang": [1.9], "largest_move_of_a_slab_atom_but_H_ang": 0.05, "bader_charge_e": -0.23, "atoms'_Hirshfeld_moments_muB": [0.0], "moment_of_the_cell_muB": 0.0, "work_function_eV": 4.55}}, "free_atom's_unpaired_electrons": {"r²SCAN+rVV10": 1.0, "RPBE": 1.0, "PBEsol": 1.0}, "bulk_metal_cohesive_energy_eV": {"r²SCAN+rVV10": 4.14, "RPBE": 3.04, "PBEsol": 4.08}, "clean_slab_in_r²SCAN+rVV10": {"work_function_eV": 5.18}, "other_runs": "Those of the lone adatom, the clean slab and the other references are in this pair's record of two atoms, and each smaller cluster's in its own.", "run_times": ["relaxations with a learned potential, and not DFT, 5 runs (88 atoms): 1 to 7 s each on one shared H100.", "search for a cluster's structures on the learned potential PET-MAD-S v1.6.0 (88 atoms): 400 s on 8 vCPUs (AMD EPYC).", "search for a cluster's structures on the learned potential PET-OMat-S v1.0.0 (88 atoms): 223 s on 8 vCPUs (AMD EPYC).", "r²SCAN+rVV10 points of a first look at a cluster, in the DFT code, 9 runs (88 atoms): 48 to 115 s each on 8 vCPUs (AMD EPYC, Intel Xeon).", "r²SCAN+rVV10 points of a first look at a cluster (first steps chosen on PET-MAD-S v1.6.0, corrected to them), in the DFT code, 5 runs (88 atoms): 59 to 137 s each on 8 vCPUs (AMD EPYC, Intel Xeon).", "r²SCAN+rVV10 points of a first look at a cluster (first steps chosen on PET-OMat-S v1.0.0, corrected to them), in the DFT code, 4 runs (88 atoms): 58 to 95 s each on 8 vCPUs (AMD EPYC).", "r²SCAN+rVV10 points that relax a cluster, with the search for lower states (first steps chosen on PET-MAD-S v1.6.0, corrected to them), in the DFT code, 2 runs (88 atoms): 524 to 566 s each on 16 vCPUs (Intel Xeon).", "r²SCAN+rVV10 points that relax a cluster, with the search for lower states, in the DFT code (88 atoms): 756 s on 16 vCPUs (AMD EPYC).", "RPBE points that relax a cluster, with the search for lower states (first steps chosen on PET-MAD-S v1.6.0, corrected to them), in the DFT code (88 atoms): 242 s on 16 vCPUs (AMD EPYC).", "PBEsol points that relax a cluster, with the search for lower states (first steps chosen on PET-MAD-S v1.6.0, corrected to them), in the DFT code (88 atoms): 226 s on 16 vCPUs (AMD EPYC).", "r²SCAN+rVV10 single points of a cluster lifted off its slab, with the search for lower states, in the DFT code, 2 runs (4 atoms): 46 to 90 s each on 8 vCPUs (AMD EPYC, Intel Xeon).", "RPBE points that relax a cluster, with the search for lower states, in the DFT code (88 atoms): 220 s on 16 vCPUs (AMD EPYC).", "PBEsol points that relax a cluster, with the search for lower states, in the DFT code (88 atoms): 170 s on 16 vCPUs (AMD EPYC)."]}